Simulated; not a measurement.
{"step": "Mo(NH3)F* → MoF* + NH3*", "face": "β-Mo₂N(001)", "method": "r²SCAN+rVV10 single points in two plane-wave PAW programs, our DFT code and VASP 6.6.1 (at 600 eV, mostly on its GW or hard potentials, with real-space projectors and from a rough start in RPBE), on a saddle and the minima on its two sides, as rev-vdW-DF2 made them from a learned potential's path. They share the slab of 108 atoms, the k-mesh and the smearing. Both values are without spin, so that they can be compared. rev-vdW-DF2 found no moment at the saddle, though r²SCAN may have a lower, magnetic state. The minima needn't be the lowest states of the reactants and products, and a star marks what is adsorbed. This tests the programs, and says nothing of the functional's own error.", "bonded": {"before": "Mo to 4 Mo", "top": "Mo to 5 Mo", "after": "Mo to 5 Mo; N to 1 Mo"}, "top_above_the_minimum_before_it_eV": {"our DFT code": 0.087, "VASP": 0.089, "difference": "0.002 eV, of values near zero"}, "top_above_the_minimum_after_it_eV": {"our DFT code": 0.428, "VASP": 0.423, "difference": "0.005 eV, 1.2% of their mean size"}, "run_times": ["r²SCAN+rVV10 single point on a slab in our DFT code, with a search for lower electronic states, 3 runs (114 atoms): 248 to 1,493 s each on 16 vCPUs (AMD EPYC, Intel Xeon)."]}